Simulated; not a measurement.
{"property": "local vibrational modes of a defect", "host": "α-Al₂O₃", "formula": "Al2O3", "defect": "N on a site of O", "symbol": "N_O", "charge": "+3", "space_group_of_the_host": "R-3c", "series": ["Local modes of an atom on a site of O in α-Al₂O₃", "Local modes of N_O in α-Al₂O₃, by charge", "Local modes of N_O(+3) across hosts"], "method": "Every value is calculated by DFT, and not measured, in the plane-wave PAW program VASP 6.6.1, and is in the meta-GGA r²SCAN unless it's under another method's name. The cell has 80 sites, on the lattice of r²SCAN in our DFT code, with one mean-value k-point, a cutoff of 500 eV and the PAW files Al, N_GW_new and O_GW_new. Its charge has a uniform background, and its forces no correction for that. Each run began with a rough one in PBEsol, from neutral atoms, whose mismatch in charge can set off a BRMIX warning there. The form and spin that it starts from were the lowest at this charge in HSE06, in a search of many sites, shapes and spins in our DFT code, on an earlier build, in which this charge is stable for some Fermi levels. That leaves out states whose carrier spreads into the host's bands. Such a search misses a lower form in about 4% of cases. r²SCAN relaxed that start, and moved the light atom (N#1) by ±0.02 Å along three axes. The other force constants began as the perfect supercell's in r²SCAN, with guessed springs for new bonds. Those that a local mode needs were then calculated, by further moves along it, until at least 95% of it lay along calculated moves. That analysis is by our own code. To compare methods, the screened hybrid HSE06 and the GGAs PBEsol and RPBE were each set to relax the defect in that cell, and to move it there along the highest of those modes, up to three (only the highest of a degenerate set), allowing for a small change in their shape. All keep that one lattice. Each method's own would change its values. There is no dispersion term, spin–orbit coupling, temperature or zero-point expansion of the lattice.", "lab_check": "For modes of heavier atoms, r²SCAN passed a check against 45 measured lines in semiconductors, with none in an oxide. It found no mode for one. Its harmonic values of the rest were 2.0% off on average and 9% at worst, and its changes between defects in one host were 8% off, with the right sign in 269 of the 270 that were over 3%. HSE06 was about 2% off, and PBEsol and RPBE 3 to 4% too low. Over both H and heavier atoms, 45 isotope shifts were 4.6% off. Most of the measured lines were read in abstracts, reviews and tables, and no mode in a gap of the host's bands was among them.", "known_error": "In 95 defects in oxides, nitrides and other crystals with wide gaps, a cell of about twice this size changed local modes by 0.5% on average and 2.6% at most, but for one that relaxed otherwise. A 2×2×2 k-mesh changed those of about 120 defects by 0.2% on average and 3% at most. Harder PAW files at 950 eV changed 115 defects' modes by 0.5% on average and 7% at most. Moving every atom changed three defects' by at most 0.2%. A mode near a band's edge can count as local in one cell and not in another, and one can be missed if it's weakly localised, above all in a gap, or if it lies mostly on a displaced neighbour. Under 1,000 cm⁻¹ HSE06's values, which come from its forces, are now and then rough. ", "definitions": "A local mode here lies outside the perfect crystal's phonon bands (over 1% above their top, or in a gap and 2.5% clear of them), and has at least 30% of its kinetic energy on the light atoms and their neighbours. The defect's other atoms may have modes of their own, which are given apart, and only where they were calculated and lie over 2% above the bands. The point group is that of the atoms within about 3 Å of the defect, to 0.05 Å. Modes that it makes degenerate are given as one, at their mean, since the cell's shape and its k-points can split them, and can lower the point group too. Wavenumbers are harmonic unless they're called anharmonic, and are for each element's commonest isotope. Whether a mode shows in infrared absorption or Raman scattering isn't calculated. A light atom's force constants and own wavenumbers are with every other atom held, along its three principal axes, and aren't lines of a spectrum. Its quartiles are those of the wavenumbers among which its kinetic energy along that axis is shared once all atoms move. Inside the host's bands these are rough, since they rest mostly on the perfect crystal's force constants, and are no sharp lines. A small v is a vacancy.", "notes": ["In the search this charge was not stable in r²SCAN, so it may not occur in equilibrium.", "In the search r²SCAN preferred a somewhat different structure, so in r²SCAN this one may be metastable."], "structure_in_r²SCAN": {"shape": "One N lies between the sites, with 2 O at 1.48 to 1.51 Å and 3 Al at 2.07 to 2.26 Å. A 4-fold site of O is empty, 1.10 Å from the N. Of the host's other atoms, these have drawn apart: O–Al from 1.97 to 2.74 Å.", "point_group": "C1", "atoms_Å": {"N#1": "0.000 0.000 0.000", "O#2": "1.080 -0.434 -0.919", "O#3": "-0.846 0.714 -1.026", "Al#4": "0.647 1.005 1.687", "Al#5": "-1.994 -0.626 -0.055", "Al#6": "0.494 -2.143 -0.519"}, "largest_force_left_eV/Å": 0.009}, "electrons_in_r²SCAN": {"net_spin_μB": 0, "least_gap_within_one_spin_at_the_k_point_eV": 4.7, "energies_of_other_net_spins_above_it_unrelaxed_eV": {"2 μB": 3.94}}, "top_of_the_host's_phonon_bands_in_r²SCAN": "877 cm⁻¹, from the force constants of a perfect cell of 190 sites. Those lack the long-range field of the longest longitudinal optical waves, which may lie higher, or in a gap. Without that field a gap among the optical bands can also close, and a mode in it then isn't listed.", "local_modes": [{"r²SCAN_wavenumber_cm⁻¹": 891, "degeneracy": 1, "lies": "2% above the host's phonon bands, but so near them that the longest longitudinal optical waves, which the cell lacks, may reach it", "shares_of_its_kinetic_energy": {"N#1": 0.55, "O#2": 0.2, "O#3": 0.1}, "moves_for_a_longest_of_1": {"N#1": "-0.19 0.16 0.97", "O#2": "0.27 0.02 -0.48", "O#3": "0.01 0.01 -0.40", "Al#4": "-0.07 -0.04 -0.07", "Al#5": "0.03 0.00 0.05", "Al#6": "-0.04 -0.07 0.07"}, "changes_of_bonds_with_those_moves": {"N#1–O#2": 1.28, "N#1–O#3": 0.75, "N#1–Al#4": -0.9, "N#1–Al#5": -0.14, "N#1–Al#6": 0.46}, "direction_of_N#1's_move": "14° from the c axis", "isotopes_in_r²SCAN": [{"change": "¹⁵N in place of ¹⁴N at N#1", "no_value": "It then mixes with other modes, or no longer counts as local."}], "by_method_cm⁻¹": {"r²SCAN": 891, "HSE06": 965, "PBEsol": 886, "RPBE": 865}, "methods'_range_as_%_of_their_mean": 11.1}], "light_atoms_in_r²SCAN": [{"atom": "N#1", "neighbours_Å": {"O#2": 1.483, "O#3": 1.509, "Al#4": 2.067, "Al#5": 2.091, "Al#6": 2.26}, "principal_axes": [{"axis": "-0.06 0.23 0.97", "force_constant_eV/Å²": 29.4, "own_wavenumber_cm⁻¹": 756, "quartiles_cm⁻¹": [490, 890, 890]}, {"axis": "0.99 -0.11 0.08", "force_constant_eV/Å²": 19.5, "own_wavenumber_cm⁻¹": 615, "quartiles_cm⁻¹": [340, 700, 760]}, {"axis": "-0.13 -0.97 0.22", "force_constant_eV/Å²": 17.7, "own_wavenumber_cm⁻¹": 586, "quartiles_cm⁻¹": [460, 610, 680]}]}], "bonds_by_method_Å": {"mean from N#1 to O#2 and O#3": {"r²SCAN": 1.496, "HSE06": 1.465, "PBEsol": 1.485, "RPBE": 1.506}}, "host_crystal": {"primitive_cell_Å": ["-4.7596 0.0000 0.0000", "2.3798 -4.1219 0.0000", "-2.3798 1.3740 4.3321"], "supercell_matrices": {"80 sites": [[-2, -2, 0], [-2, 0, 0], [0, 0, -2]]}}, "run_times": ["r²SCAN relaxation, force constants and local modes, in VASP, in the small cell (80 atoms): 1,350 s on 16 vCPUs (Intel Xeon).", "HSE06 relaxation and displacements, in VASP, in the small cell (80 atoms): 1,615 s on 16 vCPUs (AMD EPYC).", "PBEsol relaxation and displacements, in VASP, in the small cell (80 atoms): 269 s on 16 vCPUs (AMD EPYC).", "RPBE relaxation and displacements, in VASP, in the small cell (80 atoms): 128 s on 16 vCPUs (AMD EPYC).", "r²SCAN single point at another spin, in VASP, in the small cell (80 atoms): 145 s on 16 vCPUs (AMD EPYC)."]}